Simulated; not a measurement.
{"material": "amorphous Ge₂₃Sb₁₁Te₆₆", "family": "chalcogenide glasses", "design": {"Ge": 23, "As": 0, "Sb": 11, "Si": 0, "Ga": 0, "chalcogens": {"Te": 100}}, "nominal_atomic_percent": {"Ge": 23, "Sb": 11, "Te": 66.0}, "method": "One small cell of this glass, which a learned potential quenched from the melt. r²SCAN-D3 in the DFT code relaxed the atoms without spin, in a cell whose volume the potential had set, and HSE06 was run on the result. A gap lies between a cell's highest filled and lowest empty levels at Γ. The gap without tail states leaves about four orbitals per hundred atoms out of each band. The formation energy is from the elements' crystals, with no correction. The quench is many orders of magnitude faster than any real melt's, and the glass has no hydrogen or pores, so a deposited film may be denser or lighter. This composition may crystallise or unmix when it is really melted. In tests r²SCAN-D3 lowered the potential's resting cells by 20 to 75 meV/atom, so the potential's structures are approximate.", "check_against_measurements": "None of these values has been checked against measurements.", "atoms_in_the_cell": {"Ge": 19, "Sb": 8, "Te": 53}, "shows_crystalline_order": false, "formation_energy_ev_per_atom": 0.048, "r2scan_gap_ev": 0.495, "r2scan_gap_without_tail_states_ev": 0.91, "hse06_gap_ev": 0.727, "hse06_gap_without_tail_states_ev": 1.212, "relaxation": {"converged": true, "steps": 13, "energy_change_ev": -2.399, "largest_force_left_ev_per_angstrom": 0.06}, "structure_from_the_learned_potential": {"cubic_cell_side_angstrom": 13.977, "positions_angstrom": {"Ge": [[11.119, 5.789, 4.708], [11.517, 9.648, 1.291], [1.736, 11.328, 6.192], [3.938, 0.326, 7.012], [7.42, 0.713, 8.703], [4.22, 4.778, 3.353], [6.084, 4.519, 0.042], [4.707, 8.002, 6.863], [9.358, 1.404, 3.044], [3.582, 9.269, 3.796], [7.969, 8.545, 12.688], [10.281, 10.921, 10.344], [3.051, 1.253, 9.145], [11.314, 6.535, 11.454], [2.996, 1.044, 1.549], [3.99, 8.397, 0.018], [6.44, 0.641, 0.773], [0.775, 0.533, 12.094], [9.806, 3.186, 6.823]], "Sb": [[13.49, 5.754, 0.363], [12.484, 11.365, 11.868], [5.314, 6.601, 10.627], [0.504, 3.582, 3.958], [0.9, 12.645, 3.988], [13.241, 3.425, 10.188], [6.094, 12.482, 3.687], [8.247, 6.711, 6.575]], "Te": [[1.757, 8.806, 5.636], [12.415, 13.79, 5.194], [6.646, 12.277, 9.345], [3.794, 5.855, 12.969], [5.564, 1.44, 3.118], [9.855, 9.314, 3.29], [7.711, 5.826, 12.23], [11.587, 7.715, 6.651], [10.792, 11.834, 0.104], [8.573, 3.498, 4.477], [13.638, 6.28, 10.316], [2.517, 13.161, 10.708], [6.734, 12.043, 0.971], [11.992, 9.841, 4.97], [7.004, 2.221, 10.81], [0.72, 13.74, 0.57], [8.902, 4.89, 8.618], [10.217, 11.638, 7.874], [13.437, 6.198, 3.226], [11.062, 7.331, 0.032], [1.232, 9.16, 13.382], [2.614, 4.645, 5.537], [2.869, 6.908, 8.883], [8.884, 13.102, 4.262], [6.805, 8.542, 1.314], [1.281, 3.093, 12.096], [6.955, 8.573, 8.285], [2.238, 3.668, 1.587], [9.963, 0.793, 8.006], [12.263, 4.002, 6.428], [10.541, 3.958, 11.764], [13.729, 9.483, 9.158], [6.172, 1.569, 6.574], [2.332, 0.879, 4.956], [12.011, 1.403, 2.933], [2.444, 9.424, 10.006], [11.789, 3.472, 0.325], [8.726, 1.785, 0.474], [0.122, 9.739, 1.865], [4.176, 11.734, 7.064], [7.143, 5.925, 2.141], [3.297, 11.482, 2.426], [12.372, 0.111, 11.114], [5.51, 9.301, 11.593], [4.46, 1.341, 13.261], [4.681, 3.308, 9.808], [9.794, 8.297, 10.168], [0.969, 2.415, 8.065], [13.755, 11.958, 7.804], [8.313, 12.178, 11.566], [6.059, 9.299, 4.589], [5.651, 5.575, 6.186], [3.037, 7.128, 2.424]]}}, "structure_relaxed_by_dft": {"cubic_cell_side_angstrom": 13.977, "positions_angstrom": {"Ge": [[11.091, 5.883, 4.291], [11.353, 9.598, 1.341], [1.729, 11.46, 6.122], [4.08, 0.238, 7.017], [7.594, 0.796, 8.409], [4.509, 4.942, 3.945], [5.949, 4.559, 0.136], [4.712, 8.224, 7.093], [9.328, 1.198, 3.132], [3.572, 9.231, 3.89], [7.686, 8.066, 12.541], [10.35, 10.933, 10.588], [2.985, 1.121, 9.053], [11.357, 6.472, 11.857], [3.038, 1.28, 1.061], [3.689, 8.448, 0.186], [6.372, 0.606, 0.758], [0.726, 0.549, 12.049], [9.867, 3.224, 6.667]], "Sb": [[13.767, 5.759, 0.408], [12.548, 11.383, 12.032], [5.109, 6.654, 10.548], [0.631, 3.544, 3.941], [1.001, 12.9, 3.985], [13.272, 3.767, 10.012], [5.915, 12.166, 3.514], [8.342, 6.879, 6.432]], "Te": [[1.624, 8.892, 5.676], [12.516, 13.781, 5.378], [7.044, 12.309, 9.029], [3.721, 5.948, 12.993], [4.985, 1.134, 2.935], [9.784, 9.286, 3.431], [7.609, 5.489, 12.186], [11.977, 7.392, 6.329], [10.693, 11.84, 0.203], [8.52, 3.38, 4.425], [13.735, 6.603, 10.735], [2.648, 13.198, 10.816], [6.566, 11.977, 0.716], [11.909, 9.987, 5.096], [6.881, 2.253, 10.514], [0.895, 13.716, 0.532], [8.881, 4.899, 8.367], [10.544, 10.936, 8.044], [13.655, 6.145, 3.24], [11.089, 7.03, 0.509], [0.806, 8.697, 13.847], [2.43, 4.869, 5.687], [2.695, 7.253, 8.954], [8.785, 12.854, 4.052], [7.28, 8.58, 1.191], [1.106, 3.108, 12.017], [7.107, 8.487, 8.421], [2.253, 3.743, 1.569], [10.123, 0.892, 7.739], [12.238, 4.15, 6.176], [10.878, 3.804, 12.014], [13.346, 10.039, 8.9], [6.227, 1.495, 6.31], [2.507, 1.069, 5.036], [11.918, 1.123, 2.843], [2.246, 9.792, 9.935], [11.777, 3.458, 0.671], [8.602, 1.923, 0.678], [13.769, 9.661, 2.377], [4.235, 11.662, 6.801], [7.287, 5.976, 2.047], [3.168, 11.24, 2.325], [12.326, 0.056, 11.098], [5.57, 9.293, 11.444], [4.637, 1.492, 12.984], [4.502, 3.227, 9.585], [9.71, 8.257, 10.673], [0.861, 2.165, 8.047], [0.121, 12.538, 7.914], [8.305, 12.277, 11.514], [6.162, 9.297, 4.408], [5.642, 5.75, 6.347], [3.216, 7.041, 2.537]]}}, "run_times": ["a learned potential's quench at 0.5 K/ps in LAMMPS, 4 melts to a run, 4 runs (400 atoms): 5,289 to 6,780 s each on 4 vCPUs (AMD EPYC).", "a learned potential's quench of 6 small cells in LAMMPS (77 atoms): 188 s on 4 vCPUs (AMD EPYC).", "r²SCAN-D3 relaxation, 6 runs (77 to 81 atoms): 113 to 699 s each on 16 vCPUs (AMD EPYC, Intel Xeon).", "r²SCAN-D3 single point, 6 runs (77 to 81 atoms): 9 to 41 s each on 16 vCPUs (AMD EPYC, Intel Xeon).", "HSE06 single point, 6 runs (77 to 81 atoms): 31 to 55 s each on 16 vCPUs (AMD EPYC, Intel Xeon)."]}